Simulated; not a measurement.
{"formula": "AcSiBO5", "space_group": "P3_121", "property": "Bader charges", "method": {"name": "r²SCAN, with Bader's analysis of the density", "program": "our DFT code", "known_error": "In our tests on over 100 crystals, our DFT code's and VASP's mean charges of an element differed by 0.01 e in the median, and by about 0.3 e at most, in perchlorates, where our DFT code's match a calculation with all the electrons."}, "notes": ["A Bader charge is not an oxidation state: in a salt it's usually smaller, and in an alloy it also counts how the atoms share the space.", "Our own script averages the atoms' charges, and gives any maximum of the density on a bond between two like atoms of a non-metal or metalloid to those atoms.", "The values leave out spin–orbit coupling.", "The remaining notes are on the crystal's structure and ground state.", "The gap in r²SCAN is typically 20 to 30% too narrow, by our tests."], "structure": {"cell": {"a": 6.989, "c": 6.886}, "sites": [["Ac", "3a", 0.395, 0, "1/3"], ["Si", "3b", 0.4086, 0, "5/6"], ["B", "3a", 0.8936, 0, "1/3"], ["O", "3b", 0.9633, 0, "5/6"], ["O", "6c", 0.1377, 0.5949, 0.3253], ["O", "6c", 0.1483, 0.3359, 0.029]], "relaxed_in": "r²SCAN", "starting_structure": "a guess, made by putting other elements into another crystal's structure, and relaxing or resizing it with learned potentials"}, "values": {"mean_charges_e": {"Ac": 2.41, "Si": 3.31, "B": 2.44, "O": -1.63}, "mean_basin_volumes_Å3": {"Ac": 20.8, "Si": 2.8, "B": 1.2, "O": 14.5}}, "ground_state": {"method": "r²SCAN", "program": "our DFT code", "energy_above_hull_meV_per_atom": 0, "magnetic_order": "none"}, "run_times": {"this_property": ["Our DFT code, r²SCAN single point with Bader charges (24 atoms, 144 k-points): 77 s on 4 vCPUs (Intel Xeon)."]}}